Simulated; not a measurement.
{"series": "Nb clusters on Si(111), with one H on each top Si atom", "what_changes": "the number of atoms", "about": "These values are gathered from the members' own records, and the series may have further members that aren't given here. A pair of members is compared in the methods that have both. The methods disagree on it if two put it in opposite orders, each by more than any stated margin, and it's otherwise too close to tell if one is within that margin. Signs are counted likewise. A percentage is null where the mean size is within the margin. Agreement between methods doesn't show that they're right.", "quantities": [{"quantity": "energy per atom over the bulk metal, in eV", "methods_and_checks": ["Slab DFT in our DFT code, on the lowest flat and heaped clusters that a search with learned potentials and DFT found. Each semilocal method relaxed those, and any hybrid's or VASP's values are single points. A positive binding is a gain. One that breaks or much stretches a bond of the slab counts as reacted, and is used only where no other was found, or where most clusters react. A cluster is heaped if an atom sits on top of others, or stands over 1.2 Å above one and clearly further from the slab, so an upright one counts. Any other is called flat, and can be tilted, puckered or even three-dimensional. Either may be a saddle. This method missed our own marks against measurements. In r²SCAN+rVV10, dimers' binding on metals had a median error of 47% (0.09 eV; always guessing the measured median gives 34%), too strong in 6 of 14, with the right sign in 10 of 11 changes over 0.1 eV. Lone atoms' binding, nearly all on metals, had a median error of 26% (0.53 eV; always guessing the measured median gives 15%), too strong in 21 of 26, with the right sign in 48 of 62 changes over 0.1 eV. Whether the flat cluster of six is the lower gave the observed wetting in 50 of 59 pairs, and wrongly said 'wets' in 9 and 'does not wet' in 0, while guessing that metals alone are wetted gets 50. No nitride, silica or passivated face was among these. The search can miss a form's lowest cluster, and the slab, its mesh or a sheet's cell can be too small. A search of twice the effort from another seed, on 25 random pairs whose surface mostly stays intact, ended over 0.1 eV lower for 8 of 129 structures and as much higher for 1 (by at most 1.2 eV, or 11% of that one's binding against free atoms). It found 6 forms that the first hadn't, and missed 3. With a denser mesh (and a metal one layer thicker) or a wider sheet, the binding per atom of 12 clusters of four against free atoms moved by at most 0.09 eV (2%). Heaped less flat moved by at most 0.11 eV (10% of its mean size), but for one case whose new search missed the lowest heap, by 2.0 eV."], "members": [{"member": "2 atoms", "note": "The cluster that the energies use lies wholly beneath the slab's top layer, so they say nothing of how the metal binds to this surface or wets it. The surface reacts, and a lower structure may well have been missed.", "r²SCAN+rVV10": 1.99, "PBEsol": 1.43, "rev-vdW-DF2": 2.0}, {"member": "3 atoms", "note": "The surface reacts, and a lower structure may well have been missed.", "r²SCAN+rVV10": 1.6, "PBEsol": 1.46, "rev-vdW-DF2": 1.6}], "agreement": {"margin": 0.04, "all methods": {"on_each_member's_sign": {"agree": 2, "disagree": 0}, "on_each_pair's_order": {"agree": 0, "disagree": 0, "too_close_to_tell": 1}}, "PBEsol against r²SCAN+rVV10": {"on_each_member's_sign": {"agree": 2, "disagree": 0}, "on_each_pair's_order": {"agree": 0, "disagree": 0, "too_close_to_tell": 1}, "mean_difference": -0.35, "mean_absolute_difference_as_percent_of_the_mean_size": 19.5, "mean_absolute_difference_in_changes_between_members_as_percent_of_their_mean_size": 107.7}, "rev-vdW-DF2 against r²SCAN+rVV10": {"on_each_member's_sign": {"agree": 2, "disagree": 0}, "on_each_pair's_order": {"agree": 1, "disagree": 0}, "mean_difference": 0.005, "mean_absolute_difference_as_percent_of_the_mean_size": 0.3, "mean_absolute_difference_in_changes_between_members_as_percent_of_their_mean_size": 2.6}}}]}